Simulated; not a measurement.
{"material": "I4₁/amd Sn(100) on Pnma YScO₃(001)", "family": "metals on semiconductors and insulators", "design": {"substrate": "YScO3", "film": "Sn", "fit": 1}, "method": "One abrupt interface between two stoichiometric slabs in vacuum, at 0 K, with the film strained to the substrate. Indices are on the axes of each space group's standard setting. Each crystal was relaxed beforehand in r²SCAN+rVV10 in VASP. The learned potential PET-MAD ranked its faces and endings, and with D3 chose the arrangement, and but for magnetic metals and some other magnets set the film's thinning and inner displacements and each slab's far face, which DFT holds as they are. r²SCAN+rVV10 in our DFT code (PAW, 480 eV, dipole correction) relaxed up to 6 Å on each side of the interface, and the same atoms of each slab alone, for up to three pairs of endings. The values are those of the pair with the highest work of separation less the cost of its two cuts, which is the potential's less what the bare slabs gain in DFT. Band edges are those of the unstrained bulk crystals in HSE06, plus any spin–orbit shift from r²SCAN in VASP, lined up by the atoms' potentials in each slab's middle, and followed to the interface along any field there.", "check_against_measurements": {"summary": "The barriers were compared with published measurements on 249 pairs, whatever face was measured and with a pair's two barriers related by its measured gap, and were 0.45 eV off for electrons and 0.53 for holes (root mean square), with the largest misses on wide gaps. Their differences between two substrates under one metal beat predicting none, though for electrons only narrowly without the gaps of over 5 eV, but those between two metals on one substrate didn't: they were 0.44 eV off against 0.38, though 70% of those measured at 0.2 eV or more had the right sign. The works were compared with those of 62 pairs, mostly from liquid drops on ceramics or glass and then raised by 28% (the median by which the solid metals' calculated surface energies exceed their liquids' measured surface tensions), and were 0.76 J/m² too high on average, most of all on nitrides, SiC and diamond, and their differences were worse than predicting none (1.04 against 0.54 J/m²). The dipole is unchecked. Where two metals' barriers were calculated to differ by 0.65 eV or more, the measured difference was typically a third of that, so a ranking of metals is the calculation's, and may not hold in real contacts. The 25 electron barriers that were calculated at 0.6 eV or less, with 1.5 eV or more for holes, were 0.5 eV too low on average. About a fifth of the library was added after this comparison: most of its magnets, ordered alloys and semimetals, every crystal of over 24 atoms, and those with Pr, Nd or a noble gas. Eleven electron barriers with those metals, seven of them Cr's, were then 0.77 eV off, or 0.43 without Cr on BN, which was 2.2 eV too low. Three more were stopped unfinished.", "properties": {"electron barrier": {"bar": "missed, with an error in a change of substrate of 0.63 eV, against a bar of 0.40 and 1.31 for predicting no change", "least_change_taken_as_resolved": "0.65 eV"}, "hole barrier": {"bar": "missed, with an error in a change of substrate of 0.80 eV, against a bar of 0.40 and 1.71 for predicting no change", "least_change_taken_as_resolved": "0.8 eV"}}, "failed": {"a barrier's change between two metals on one substrate": "an error of 0.44 eV, against a bar of 0.40 and 0.38 for predicting no change", "work of separation": "an error in a change of 1.04 J/m², against a bar of 0.45 and 0.54 for predicting no change"}}, "known_limit": "Against measurements of liquid metals on crystals with a gap, this method's works of separation did worse than predicting no change. They are those of ideal, clean faces, and can be many times the measured ones, above all on diamond, SiC and nitrides.", "warnings": ["Nothing tests how far the two crystals would react in time, or whether this interface could be grown. Other faces, endings or oxygen contents can give very different values."], "caution": "Some of these results are doubtful; see the notes after them.", "substrate": {"formula": "YScO3", "space_group": "Pnma", "lattice_lengths_A": [5.715, 7.888, 5.417], "face": "(001)", "cells_in_the_ending": 1, "outer_planes_before_relaxing": "O₂, O at 0.3 Å, Y₂Sc₂ at 1.0 Å, O at 1.7 Å", "on_the_relaxed_bare_face": "each element's outermost atom lies at a depth of 0.0 Å for O, 0.7 Å for Y and 0.8 Å for Sc", "hse06_gap_eV": 6.3, "r2scan_rvv10_gap_without_spin_orbit_coupling_eV": 5.03, "spin_orbit_coupling_included": true, "bare_ionisation_energy_eV": 6.72, "bare_electron_affinity_eV": 0.42}, "film": {"formula": "Sn", "space_group": "I4_1/amd", "lattice_lengths_A": [5.836, 5.836, 3.185], "face": "(100)", "cells_in_the_ending": 1, "outer_planes_before_relaxing": "Sn₂, Sn₂ at 2.9 Å", "note": "The lattice lengths are the unstrained crystal's, and the bare levels the strained film's.", "bare_work_function_eV": 4.13}, "fit": "5 cells of Sn(100) on 2 of YScO₃(001), with [010] along [100], in 90.2 Å² and 180 atoms; the film is strained by −0.9% and −2.1% in the plane and +1.1% along its normal", "values": {"electron_barrier_eV": 2.93, "hole_barrier_eV": 3.37, "work_of_separation_J_per_m2": 0.9, "shortest_distance_across_A": 2.2, "interface_dipole_eV": 0.78}, "standard_errors": {}, "definitions": {"electron_barrier_eV": "The substrate's conduction edge less the Fermi level.", "hole_barrier_eV": "The Fermi level less the substrate's valence edge.", "work_of_separation_J_per_m2": "The energy to part the interface into two relaxed slabs, with the film still strained.", "shortest_distance_across_A": "The shortest distance between an atom of the substrate and one of the film.", "interface_dipole_eV": "How far joining raises the film's levels against the substrate's, from where a common vacuum level puts them."}, "search": ["the learned potential PET-MAD, with D3's dispersion, relaxed 32 placings, and has a work of separation of 0.98 J/m² for this one", "YScO₃ ends, before relaxing and in one cell of its face, in O₂, O at 0.3 Å, Y₂Sc₂ at 1.0 Å, O at 1.7 Å", "Sn ends, before relaxing and in one cell of its face, in Sn₂, Sn₂ at 2.9 Å"], "other_endings": [], "bonding": "shortest distance across 2.20 Å (Sn–O, the film's atom first); contacts within 1.17 times their covalent radii and 0.7 Å of both atoms' shortest: Sn–O 4.4 per nm² at 2.20–2.27 Å, Sn–Y 5.5 per nm² at 3.26–3.58 Å, Sn–Sc 4.4 per nm² at 3.35–3.44 Å", "structure": {"cell_A": [[5.715, 0.0, 0.0], [0.0, 15.777, 0.0], [0.0, 0.0, 43.2]], "symbols": "O O O Y Sc Sc Y O O O O O O Y Sc Sc Y O O O O O O Y Sc Sc Y O O O O O O Y Sc Sc Y O O O O O O Y Sc Sc Y O O O O O O Y Sc Sc Y O O O O O O Y Sc Sc Y O O O O O O Y Sc Sc Y O O O O O O Y Sc Sc Y O O O O O O Y Sc Sc Y O O O O O O Y Sc Sc Y O O O O O O Y Sc Sc Y O O O O O O Y Sc Sc Y O O O O O O Y Sc Sc Y O O O Sn Sn Sn Sn Sn Sn Sn Sn Sn Sn Sn Sn Sn Sn Sn Sn Sn Sn Sn Sn Sn Sn Sn Sn Sn Sn Sn Sn Sn Sn Sn Sn Sn Sn Sn Sn Sn Sn Sn Sn", "substrate_atoms": 140, "positions_from_the_learned_potential_A": [[2.09, 3.76, 7.11], [2.09, 0.18, 7.11], [0.33, 5.92, 7.38], [3.08, 1.97, 7.85], [0.22, 15.74, 7.9], [0.22, 3.98, 7.89], [2.61, 5.92, 7.88], [5.35, 1.97, 8.15], [4.06, 4.49, 8.97], [4.07, 7.34, 8.97], [1.08, 4.36, 9.66], [1.09, 7.46, 9.66], [2.53, 1.97, 9.93], [5.36, 5.91, 10.44], [2.9, 15.76, 10.6], [2.9, 3.96, 10.6], [0.38, 1.97, 10.71], [3.2, 5.92, 11.3], [4.61, 3.38, 11.64], [4.61, 0.57, 11.64], [1.76, 3.41, 12.27], [1.76, 0.53, 12.27], [0.33, 5.92, 12.6], [3.22, 1.97, 13.2], [0.0, 0.0, 13.3], [0.0, 3.94, 13.3], [2.49, 5.92, 13.4], [5.39, 1.97, 14.0], [3.96, 4.48, 14.32], [3.96, 7.36, 14.32], [1.1, 4.48, 14.98], [1.1, 7.36, 14.98], [2.53, 1.97, 15.31], [5.35, 5.92, 15.91], [2.86, 0.0, 16.01], [2.86, 3.94, 16.01], [0.36, 1.97, 16.11], [3.18, 5.92, 16.71], [4.61, 3.41, 17.03], [4.61, 0.53, 17.03], [1.76, 3.41, 17.69], [1.76, 0.53, 17.69], [0.33, 5.92, 18.01], [3.22, 1.97, 18.61], [0.0, 0.0, 18.72], [0.0, 3.94, 18.72], [2.49, 5.92, 18.82], [5.39, 1.97, 19.42], [3.96, 4.48, 19.74], [3.96, 7.36, 19.74], [1.16, 4.5, 20.37], [1.1, 7.36, 20.4], [2.53, 1.97, 20.78], [5.35, 5.86, 21.3], [2.87, 0.02, 21.44], [2.86, 3.92, 21.44], [0.34, 1.97, 21.55], [3.16, 5.94, 22.1], [4.79, 3.7, 22.2], [4.8, 0.23, 22.22], [1.74, 3.43, 23.19], [1.78, 0.49, 23.23], [0.31, 5.94, 23.54], [2.85, 2.0, 24.52], [5.54, 0.01, 24.06], [5.53, 3.92, 24.05], [2.51, 5.97, 24.14], [5.04, 1.97, 24.3], [3.77, 4.39, 24.99], [3.71, 7.71, 24.94], [2.09, 11.65, 7.11], [2.09, 8.07, 7.11], [0.33, 13.8, 7.38], [3.08, 9.86, 7.85], [0.22, 7.85, 7.9], [0.22, 11.87, 7.89], [2.61, 13.81, 7.88], [5.35, 9.86, 8.15], [4.06, 12.37, 8.97], [4.07, 15.23, 8.97], [1.08, 12.25, 9.66], [1.09, 15.35, 9.66], [2.53, 9.86, 9.93], [5.36, 13.8, 10.44], [2.9, 7.87, 10.6], [2.9, 11.85, 10.6], [0.38, 9.86, 10.71], [3.2, 13.8, 11.3], [4.61, 11.26, 11.64], [4.61, 8.46, 11.64], [1.76, 11.3, 12.27], [1.76, 8.42, 12.27], [0.33, 13.8, 12.6], [3.22, 9.86, 13.2], [0.0, 7.89, 13.3], [0.0, 11.83, 13.3], [2.49, 13.8, 13.4], [5.39, 9.86, 14.0], [3.96, 12.36, 14.32], [3.96, 15.24, 14.32], [1.1, 12.36, 14.98], [1.1, 15.24, 14.98], [2.53, 9.86, 15.31], [5.35, 13.8, 15.91], [2.86, 7.89, 16.01], [2.86, 11.83, 16.01], [0.36, 9.86, 16.11], [3.18, 13.8, 16.71], [4.61, 11.3, 17.03], [4.61, 8.42, 17.03], [1.76, 11.3, 17.69], [1.76, 8.42, 17.69], [0.33, 13.8, 18.01], [3.22, 9.86, 18.61], [0.0, 7.89, 18.72], [0.0, 11.83, 18.72], [2.49, 13.8, 18.82], [5.39, 9.86, 19.42], [3.96, 12.36, 19.74], [3.96, 15.24, 19.74], [1.1, 12.36, 20.4], [1.16, 15.23, 20.37], [2.53, 9.86, 20.74], [5.36, 13.86, 21.3], [2.83, 7.89, 21.39], [2.83, 11.83, 21.38], [0.35, 9.86, 21.52], [3.17, 13.78, 22.09], [4.58, 11.29, 22.46], [4.58, 8.44, 22.45], [1.69, 11.32, 23.1], [1.68, 8.41, 23.09], [0.32, 13.78, 23.53], [3.19, 9.86, 23.97], [5.62, 7.9, 24.1], [5.62, 11.83, 24.11], [2.53, 13.74, 24.13], [5.48, 9.86, 24.76], [3.72, 12.0, 24.96], [3.82, 15.25, 25.05], [3.88, 11.7, 36.09], [1.03, 9.76, 36.09], [1.03, 10.17, 33.13], [3.89, 11.3, 33.13], [3.87, 11.78, 30.23], [1.0, 9.81, 30.14], [0.67, 9.95, 26.86], [3.64, 11.46, 27.07], [3.88, 14.86, 36.09], [1.03, 12.91, 36.09], [1.03, 13.32, 33.13], [3.89, 14.45, 33.13], [3.92, 14.91, 30.25], [1.0, 12.93, 29.99], [0.93, 13.13, 27.05], [3.94, 14.66, 27.15], [3.88, 2.24, 36.09], [1.03, 0.29, 36.09], [1.03, 0.7, 33.13], [3.89, 1.83, 33.13], [3.88, 2.36, 30.28], [1.08, 0.31, 30.07], [1.17, 0.52, 27.1], [4.14, 1.85, 27.53], [3.88, 5.39, 36.09], [1.03, 3.45, 36.09], [1.03, 3.86, 33.13], [3.89, 4.99, 33.13], [3.86, 5.47, 30.24], [1.04, 3.5, 30.06], [1.13, 3.66, 27.08], [3.98, 4.82, 27.14], [3.88, 8.55, 36.09], [1.03, 6.6, 36.09], [1.03, 7.01, 33.13], [3.89, 8.14, 33.13], [3.86, 8.64, 30.22], [0.99, 6.65, 30.01], [0.89, 6.82, 27.07], [3.72, 8.01, 27.09]], "relaxed_positions_A": [[2.09, 3.76, 7.11], [2.09, 0.18, 7.11], [0.33, 5.92, 7.38], [3.08, 1.97, 7.85], [0.22, 15.74, 7.9], [0.22, 3.98, 7.89], [2.61, 5.92, 7.88], [5.35, 1.97, 8.15], [4.06, 4.49, 8.97], [4.07, 7.34, 8.97], [1.08, 4.36, 9.66], [1.09, 7.46, 9.66], [2.53, 1.97, 9.93], [5.36, 5.91, 10.44], [2.9, 15.76, 10.6], [2.9, 3.96, 10.6], [0.38, 1.97, 10.71], [3.2, 5.92, 11.3], [4.61, 3.38, 11.64], [4.61, 0.57, 11.64], [1.76, 3.41, 12.27], [1.76, 0.53, 12.27], [0.33, 5.92, 12.6], [3.22, 1.97, 13.2], [0.0, 0.0, 13.3], [0.0, 3.94, 13.3], [2.49, 5.92, 13.4], [5.39, 1.97, 14.0], [3.96, 4.48, 14.32], [3.96, 7.36, 14.32], [1.1, 4.48, 14.98], [1.1, 7.36, 14.98], [2.53, 1.97, 15.31], [5.35, 5.92, 15.91], [2.86, 0.0, 16.01], [2.86, 3.94, 16.01], [0.36, 1.97, 16.11], [3.18, 5.92, 16.71], [4.61, 3.41, 17.03], [4.61, 0.53, 17.03], [1.76, 3.41, 17.69], [1.76, 0.53, 17.69], [0.33, 5.92, 18.01], [3.22, 1.97, 18.61], [0.0, 0.0, 18.72], [0.0, 3.94, 18.72], [2.49, 5.92, 18.82], [5.39, 1.97, 19.42], [3.96, 4.48, 19.74], [3.96, 7.36, 19.74], [1.16, 4.5, 20.36], [1.1, 7.35, 20.39], [2.53, 1.97, 20.77], [5.35, 5.87, 21.31], [2.86, 0.02, 21.44], [2.86, 3.92, 21.44], [0.35, 1.96, 21.58], [3.16, 5.93, 22.09], [4.79, 3.7, 22.19], [4.8, 0.22, 22.21], [1.73, 3.41, 23.19], [1.76, 0.52, 23.21], [0.32, 5.93, 23.55], [2.86, 2.0, 24.53], [5.53, -0.0, 24.06], [5.52, 3.93, 24.04], [2.52, 6.0, 24.14], [5.05, 1.96, 24.27], [3.76, 4.39, 24.98], [3.71, 7.73, 24.95], [2.09, 11.65, 7.11], [2.09, 8.07, 7.11], [0.33, 13.8, 7.38], [3.08, 9.86, 7.85], [0.22, 7.85, 7.9], [0.22, 11.87, 7.89], [2.61, 13.81, 7.88], [5.35, 9.86, 8.15], [4.06, 12.37, 8.97], [4.07, 15.23, 8.97], [1.08, 12.25, 9.66], [1.09, 15.35, 9.66], [2.53, 9.86, 9.93], [5.36, 13.8, 10.44], [2.9, 7.87, 10.6], [2.9, 11.85, 10.6], [0.38, 9.86, 10.71], [3.2, 13.8, 11.3], [4.61, 11.26, 11.64], [4.61, 8.46, 11.64], [1.76, 11.3, 12.27], [1.76, 8.42, 12.27], [0.33, 13.8, 12.6], [3.22, 9.86, 13.2], [0.0, 7.89, 13.3], [0.0, 11.83, 13.3], [2.49, 13.8, 13.4], [5.39, 9.86, 14.0], [3.96, 12.36, 14.32], [3.96, 15.24, 14.32], [1.1, 12.36, 14.98], [1.1, 15.24, 14.98], [2.53, 9.86, 15.31], [5.35, 13.8, 15.91], [2.86, 7.89, 16.01], [2.86, 11.83, 16.01], [0.36, 9.86, 16.11], [3.18, 13.8, 16.71], [4.61, 11.3, 17.03], [4.61, 8.42, 17.03], [1.76, 11.3, 17.69], [1.76, 8.42, 17.69], [0.33, 13.8, 18.01], [3.22, 9.86, 18.61], [0.0, 7.89, 18.72], [0.0, 11.83, 18.72], [2.49, 13.8, 18.82], [5.39, 9.86, 19.42], [3.96, 12.36, 19.74], [3.96, 15.24, 19.74], [1.1, 12.36, 20.39], [1.16, 15.22, 20.36], [2.53, 9.86, 20.74], [5.35, 13.85, 21.32], [2.83, 7.88, 21.38], [2.84, 11.83, 21.38], [0.36, 9.86, 21.54], [3.16, 13.79, 22.08], [4.61, 11.34, 22.41], [4.6, 8.39, 22.4], [1.72, 11.35, 23.1], [1.7, 8.38, 23.09], [0.33, 13.78, 23.55], [3.22, 9.85, 23.99], [5.61, 7.91, 24.09], [5.62, 11.8, 24.1], [2.54, 13.7, 24.12], [5.46, 9.86, 24.58], [3.72, 11.96, 24.98], [3.8, 15.25, 25.04], [3.88, 11.78, 36.13], [1.02, 9.84, 36.13], [1.03, 10.25, 33.17], [3.88, 11.38, 33.17], [3.88, 11.8, 30.24], [1.04, 9.82, 30.16], [0.85, 9.97, 27.2], [3.74, 11.43, 27.13], [3.88, 14.94, 36.13], [1.02, 12.99, 36.13], [1.03, 13.4, 33.17], [3.88, 14.53, 33.17], [3.91, 14.94, 30.27], [1.02, 12.96, 30.0], [0.96, 13.14, 27.09], [3.93, 14.64, 27.19], [3.88, 2.32, 36.13], [1.02, 0.37, 36.13], [1.03, 0.78, 33.17], [3.88, 1.91, 33.17], [3.87, 2.39, 30.3], [1.06, 0.33, 30.08], [1.11, 0.54, 27.15], [4.07, 1.87, 27.56], [3.88, 5.47, 36.13], [1.02, 3.53, 36.13], [1.03, 3.94, 33.17], [3.88, 5.07, 33.17], [3.86, 5.5, 30.26], [1.01, 3.52, 30.06], [1.07, 3.69, 27.13], [3.92, 4.86, 27.19], [3.88, 8.63, 36.13], [1.02, 6.68, 36.13], [1.03, 7.09, 33.17], [3.88, 8.22, 33.17], [3.89, 8.65, 30.23], [0.99, 6.66, 30.0], [0.92, 6.84, 27.09], [3.76, 8.05, 27.13]], "largest_force_eV_per_A": 0.041}, "notes_on_the_results": {"warnings": ["In the joined cell, through much of the slab of Sn, some distances between neighbours have changed by about 0.3 Å beyond any strain, so it may no longer have the structure that is named."]}, "run_times": ["structure search with the learned potential PET-MAD and D3 (180 atoms): 422 s on 16 vCPUs (AMD EPYC).", "r²SCAN+rVV10 potentials and edges of a bulk crystal in our DFT code (20 atoms): 13 s on 16 vCPUs (AMD EPYC).", "HSE06 band edges of a bulk crystal in our DFT code (20 atoms): 14 s on 60 vCPUs (AMD EPYC).", "r²SCAN+rVV10 relaxation of a slab in our DFT code, 3 runs (40 to 180 atoms): 108 to 1,361 s each on 16 vCPUs (AMD EPYC).", "r²SCAN+rVV10 single point of a slab in our DFT code, 3 runs (40 to 180 atoms): 39 to 407 s each on 16 vCPUs (AMD EPYC, Intel Xeon)."]}